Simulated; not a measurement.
{"material": "Fm-3m Co₂FeAl(110) on F-43m AgI(110)", "family": "metals on semiconductors and insulators", "design": {"substrate": "AgI", "film": "Co2FeAl", "fit": 1}, "method": "One abrupt interface between two stoichiometric slabs in vacuum, at 0 K, with the film strained to the substrate. Indices are on the axes of each space group's standard setting. Each crystal was relaxed beforehand in r²SCAN+rVV10 in VASP. The learned potential PET-MAD ranked its faces and endings, and with D3 chose the arrangement, and but for magnetic metals and some other magnets set the film's thinning and inner displacements and each slab's far face, which DFT holds as they are. r²SCAN+rVV10 in our DFT code (PAW, 480 eV, dipole correction) relaxed up to 6 Å on each side of the interface, and the same atoms of each slab alone, for up to three pairs of endings. The values are those of the pair with the highest work of separation less the cost of its two cuts, which is the potential's less what the bare slabs gain in DFT. Band edges are those of the unstrained bulk crystals in HSE06, plus any spin–orbit shift from r²SCAN in VASP, lined up by the atoms' potentials in each slab's middle, and followed to the interface along any field there.", "check_against_measurements": {"summary": "The barriers were compared with published measurements on 249 pairs, whatever face was measured and with a pair's two barriers related by its measured gap, and were 0.45 eV off for electrons and 0.53 for holes (root mean square), with the largest misses on wide gaps. Their differences between two substrates under one metal beat predicting none, though for electrons only narrowly without the gaps of over 5 eV, but those between two metals on one substrate didn't: they were 0.44 eV off against 0.38, though 70% of those measured at 0.2 eV or more had the right sign. The works were compared with those of 62 pairs, mostly from liquid drops on ceramics or glass and then raised by 28% (the median by which the solid metals' calculated surface energies exceed their liquids' measured surface tensions), and were 0.76 J/m² too high on average, most of all on nitrides, SiC and diamond, and their differences were worse than predicting none (1.04 against 0.54 J/m²). The dipole is unchecked. Where two metals' barriers were calculated to differ by 0.65 eV or more, the measured difference was typically a third of that, so a ranking of metals is the calculation's, and may not hold in real contacts. The 25 electron barriers that were calculated at 0.6 eV or less, with 1.5 eV or more for holes, were 0.5 eV too low on average. About a fifth of the library was added after this comparison: most of its magnets, ordered alloys and semimetals, every crystal of over 24 atoms, and those with Pr, Nd or a noble gas. Eleven electron barriers with those metals, seven of them Cr's, were then 0.77 eV off, or 0.43 without Cr on BN, which was 2.2 eV too low. Three more were stopped unfinished.", "properties": {"electron barrier": {"bar": "missed, with an error in a change of substrate of 0.63 eV, against a bar of 0.40 and 1.31 for predicting no change", "least_change_taken_as_resolved": "0.65 eV"}, "hole barrier": {"bar": "missed, with an error in a change of substrate of 0.80 eV, against a bar of 0.40 and 1.71 for predicting no change", "least_change_taken_as_resolved": "0.8 eV"}}, "failed": {"a barrier's change between two metals on one substrate": "an error of 0.44 eV, against a bar of 0.40 and 0.38 for predicting no change", "work of separation": "an error in a change of 1.04 J/m², against a bar of 0.45 and 0.54 for predicting no change"}}, "known_limit": "Against measurements of liquid metals on crystals with a gap, this method's works of separation did worse than predicting no change. They are those of ideal, clean faces, and can be many times the measured ones, above all on diamond, SiC and nitrides. Our DFT code often warns that a k-mesh, which is shifted off Γ, lacks the crystal's symmetry. For 107 bulk crystals with that warning, the HSE06 gaps were within 0.1 eV of VASP's. Its effect on the slabs is untested.", "warnings": ["Nothing tests how far the two crystals would react in time, or whether this interface could be grown. Other faces, endings or oxygen contents can give very different values."], "caution": "Some of these results are doubtful; see the notes after them.", "substrate": {"formula": "AgI", "space_group": "F-43m", "lattice_lengths_A": [6.512, 6.512, 6.512], "face": "(110)", "cells_in_the_ending": 1, "outer_planes_before_relaxing": "AgI, AgI at 2.3 Å", "on_the_relaxed_bare_face": "each element's outermost atom lies at a depth of 0.0 Å for I and 1.3 Å for Ag", "hse06_gap_eV": 2.28, "r2scan_rvv10_gap_without_spin_orbit_coupling_eV": 1.75, "spin_orbit_coupling_included": true, "bare_ionisation_energy_eV": 6.18, "bare_electron_affinity_eV": 3.9}, "film": {"formula": "Co2FeAl", "space_group": "Fm-3m", "lattice_lengths_A": [5.644, 5.644, 5.644], "face": "(110)", "cells_in_the_ending": 1, "outer_planes_before_relaxing": "Co₂FeAl, Co₂FeAl at 2.0 Å", "on_the_relaxed_bare_face": "each element's outermost atom lies at a depth of 0.0 Å for Al, 0.1 Å for Co and 0.1 Å for Fe", "note": "The lattice lengths are the unstrained crystal's, and the bare levels the strained film's.", "bare_work_function_eV": 4.85}, "fit": "4 cells of Co₂FeAl(110) on 3 of AgI(110), with [1-10] along [1-1-2], in 90.0 Å² and 144 atoms; the film is strained by −0.1% and −0.1% in the plane and +0.1% along its normal", "values": {"electron_barrier_eV": 0.71, "hole_barrier_eV": 1.56, "work_of_separation_J_per_m2": 1.15, "shortest_distance_across_A": 2.54, "interface_dipole_eV": 0.24}, "standard_errors": {}, "definitions": {"electron_barrier_eV": "The substrate's conduction edge less the Fermi level.", "hole_barrier_eV": "The Fermi level less the substrate's valence edge.", "work_of_separation_J_per_m2": "The energy to part the interface into two relaxed slabs, with the film still strained.", "shortest_distance_across_A": "The shortest distance between an atom of the substrate and one of the film.", "interface_dipole_eV": "How far joining raises the film's levels against the substrate's, from where a common vacuum level puts them."}, "search": ["the learned potential PET-MAD, with D3's dispersion, relaxed 32 placings, and has a work of separation of 1.00 J/m² for this one", "AgI ends, before relaxing and in one cell of its face, in AgI, AgI at 2.3 Å", "Co₂FeAl ends, before relaxing and in one cell of its face, in Co₂FeAl, Co₂FeAl at 2.0 Å", "the potential has no spin, and was given Ni in place of Co and Cr in place of Fe", "in the search, ferromagnetic Co₂FeAl kept its bulk's structure throughout"], "other_endings": [], "bonding": "shortest distance across 2.54 Å (Co–I, the film's atom first); contacts within 1.17 times their covalent radii and 0.7 Å of both atoms' shortest: Co–I 4.4 per nm² at 2.54–2.86 Å, Co–Ag 6.7 per nm² at 2.57–2.70 Å, Al–Ag 2.2 per nm² at 2.70–3.04 Å, Fe–Ag 4.4 per nm² at 2.83–3.01 Å, Fe–I 4.4 per nm² at 2.84–3.08 Å, Al–I 1.1 per nm² at 2.99 Å", "structure": {"cell_A": [[4.605, 6.512, 0.0], [-9.21, 6.512, 0.0], [0.0, 0.0, 43.2]], "symbols": "Ag I Ag I Ag I Ag I Ag I Ag I Ag I Ag I Ag I Ag I Ag I Ag I Ag I Ag I Ag I Ag I Ag I Ag I Ag I Ag I Ag I Ag I Ag I Ag I Co Co Fe Al Co Co Fe Al Co Co Fe Al Co Co Fe Al Co Co Fe Al Co Co Fe Al Co Co Fe Al Co Co Fe Al Co Co Fe Al Co Co Fe Al Co Co Fe Al Co Co Fe Al Co Co Fe Al Co Co Fe Al Co Co Fe Al Co Co Fe Al Co Co Fe Al Co Co Fe Al Co Co Fe Al Co Co Fe Al Co Co Fe Al Co Co Fe Al Co Co Fe Al Co Co Fe Al", "substrate_atoms": 48, "positions_from_the_learned_potential_A": [[-2.74, 9.07, 8.69], [-5.0, 8.23, 7.36], [-4.33, 6.71, 9.58], [-6.73, 5.03, 9.86], [-2.3, 9.77, 12.06], [-4.6, 8.14, 12.06], [-4.6, 6.51, 14.36], [-2.3, 11.4, 14.36], [-2.3, 9.77, 16.67], [-4.6, 8.14, 16.67], [-4.6, 6.51, 18.97], [-2.3, 11.4, 18.97], [-2.26, 9.74, 21.37], [-4.79, 8.44, 21.12], [-3.71, 8.69, 23.7], [-6.31, 5.19, 23.66], [-7.34, 9.07, 8.69], [-0.4, 1.72, 7.36], [-8.94, 6.71, 9.58], [2.48, 5.03, 9.86], [2.3, 3.26, 12.06], [0.0, 1.63, 12.06], [0.0, 0.0, 14.36], [2.3, 4.88, 14.36], [2.3, 3.26, 16.67], [0.0, 1.63, 16.67], [0.0, 0.0, 18.97], [2.3, 4.88, 18.97], [2.0, 3.43, 21.36], [0.11, 1.28, 21.49], [-1.47, 2.1, 23.74], [1.02, 4.99, 23.59], [-2.74, 2.56, 8.69], [-0.4, 8.23, 7.36], [0.27, 6.71, 9.58], [-2.12, 5.03, 9.86], [-2.3, 3.26, 12.06], [-0.0, 8.14, 12.06], [0.0, 6.51, 14.36], [-2.3, 4.88, 14.36], [-2.3, 3.26, 16.67], [-0.0, 8.14, 16.67], [0.0, 6.51, 18.97], [-2.3, 4.88, 18.97], [-1.93, 3.17, 21.18], [0.14, 8.25, 21.21], [-1.09, 7.55, 23.66], [-2.74, 5.34, 22.74], [0.93, 7.86, 35.84], [-1.37, 9.49, 35.84], [-3.68, 3.79, 35.84], [-5.98, 5.42, 35.84], [-4.83, 4.61, 33.85], [-2.52, 2.98, 33.85], [-2.52, 10.3, 33.85], [-0.22, 8.68, 33.85], [0.93, 7.86, 31.85], [-1.37, 9.49, 31.85], [-3.68, 3.79, 31.85], [-5.98, 5.42, 31.85], [-4.83, 4.61, 29.85], [-2.52, 2.98, 29.85], [-2.52, 10.3, 29.85], [-0.22, 8.68, 29.85], [0.93, 7.86, 27.86], [-1.37, 9.49, 27.86], [-3.68, 3.79, 27.86], [-5.98, 5.42, 27.86], [-4.83, 4.61, 25.86], [-2.52, 2.98, 25.86], [-2.52, 10.3, 25.86], [-0.22, 8.68, 25.86], [-3.68, 11.12, 35.84], [3.23, 6.23, 35.84], [-8.28, 7.05, 35.84], [-1.37, 2.16, 35.84], [-0.22, 1.35, 33.85], [-7.13, 6.23, 33.85], [2.08, 7.05, 33.85], [-4.83, 11.93, 33.85], [-3.68, 11.12, 31.85], [3.23, 6.23, 31.85], [-8.28, 7.05, 31.85], [-1.37, 2.16, 31.85], [-0.22, 1.35, 29.85], [-7.13, 6.23, 29.85], [2.08, 7.05, 29.85], [-4.83, 11.93, 29.85], [-3.68, 11.12, 27.86], [3.23, 6.23, 27.86], [-8.28, 7.05, 27.86], [-1.37, 2.16, 27.86], [-0.22, 1.35, 25.86], [-7.13, 6.23, 25.86], [2.08, 7.05, 25.86], [-4.83, 11.93, 25.86], [-1.37, 4.61, 35.84], [-3.68, 6.23, 35.84], [-1.37, 7.05, 35.84], [-3.68, 8.68, 35.84], [-2.52, 7.86, 33.85], [-0.22, 6.23, 33.85], [-4.83, 7.05, 33.85], [-2.52, 5.42, 33.85], [-1.37, 4.61, 31.85], [-3.68, 6.23, 31.85], [-1.37, 7.05, 31.85], [-3.68, 8.68, 31.85], [-2.52, 7.86, 29.85], [-0.22, 6.23, 29.85], [-4.83, 7.05, 29.85], [-2.52, 5.42, 29.85], [-1.37, 4.61, 27.86], [-3.68, 6.23, 27.86], [-1.37, 7.05, 27.86], [-3.68, 8.68, 27.86], [-2.52, 7.86, 25.86], [-0.22, 6.23, 25.86], [-4.83, 7.05, 25.86], [-2.52, 5.42, 25.86], [-5.98, 7.86, 35.84], [0.93, 2.98, 35.84], [-5.98, 10.3, 35.84], [0.93, 5.42, 35.84], [2.08, 4.61, 33.85], [-4.83, 9.49, 33.85], [-0.22, 3.79, 33.85], [-7.13, 8.68, 33.85], [-5.98, 7.86, 31.85], [0.93, 2.98, 31.85], [-5.98, 10.3, 31.85], [0.93, 5.42, 31.85], [2.08, 4.61, 29.85], [-4.83, 9.49, 29.85], [-0.22, 3.79, 29.85], [-7.13, 8.68, 29.85], [-5.98, 7.86, 27.86], [0.93, 2.98, 27.86], [-5.98, 10.3, 27.86], [0.93, 5.42, 27.86], [2.08, 4.61, 25.86], [-4.83, 9.49, 25.86], [-0.22, 3.79, 25.86], [-7.13, 8.68, 25.86]], "relaxed_positions_A": [[-2.74, 9.07, 8.69], [-5.0, 8.23, 7.36], [-4.33, 6.71, 9.58], [-6.73, 5.03, 9.86], [-2.3, 9.77, 12.06], [-4.6, 8.14, 12.06], [-4.6, 6.51, 14.36], [-2.3, 11.4, 14.36], [-2.3, 9.77, 16.67], [-4.6, 8.14, 16.67], [-4.6, 6.51, 18.97], [-2.3, 11.4, 18.97], [-2.24, 10.03, 21.63], [-4.68, 8.56, 20.99], [-3.81, 8.76, 23.63], [-6.06, 5.5, 23.6], [-7.34, 9.07, 8.69], [-0.4, 1.72, 7.36], [-8.94, 6.71, 9.58], [2.48, 5.03, 9.86], [2.3, 3.26, 12.06], [0.0, 1.63, 12.06], [0.0, 0.0, 14.36], [2.3, 4.88, 14.36], [2.3, 3.26, 16.67], [0.0, 1.63, 16.67], [0.0, 0.0, 18.97], [2.3, 4.88, 18.97], [2.01, 3.45, 21.44], [0.3, 1.19, 21.52], [-1.26, 2.23, 23.65], [1.37, 5.36, 23.49], [-2.74, 2.56, 8.69], [-0.4, 8.23, 7.36], [0.27, 6.71, 9.58], [-2.12, 5.03, 9.86], [-2.3, 3.26, 12.06], [0.0, 8.14, 12.06], [0.0, 6.51, 14.36], [-2.3, 4.88, 14.36], [-2.3, 3.26, 16.67], [0.0, 8.14, 16.67], [0.0, 6.51, 18.97], [-2.3, 4.88, 18.97], [-1.91, 2.73, 20.82], [-0.03, 8.27, 21.12], [-1.24, 7.5, 23.59], [-2.48, 4.76, 22.82], [1.01, 8.0, 35.73], [-1.3, 9.62, 35.73], [-3.6, 3.92, 35.73], [-5.9, 5.55, 35.73], [-4.75, 4.74, 33.73], [-2.45, 3.11, 33.73], [-2.45, 10.44, 33.73], [-0.14, 8.81, 33.73], [1.01, 8.0, 31.74], [-1.3, 9.62, 31.74], [-3.6, 3.92, 31.74], [-5.9, 5.55, 31.74], [-4.74, 4.74, 29.73], [-2.45, 3.12, 29.72], [-2.44, 10.44, 29.75], [-0.14, 8.81, 29.73], [1.02, 8.0, 27.7], [-1.3, 9.64, 27.72], [-3.6, 3.94, 27.71], [-5.9, 5.56, 27.76], [-4.76, 4.77, 25.8], [-2.48, 3.18, 25.7], [-2.47, 10.44, 25.74], [-0.17, 8.83, 25.69], [-3.6, 11.25, 35.73], [3.31, 6.37, 35.73], [-8.2, 7.18, 35.73], [-1.3, 2.3, 35.73], [-0.14, 1.48, 33.73], [-7.05, 6.37, 33.73], [2.16, 7.18, 33.73], [-4.75, 12.07, 33.73], [-3.6, 11.25, 31.74], [3.31, 6.37, 31.74], [-8.2, 7.18, 31.74], [-1.3, 2.3, 31.74], [-0.14, 1.49, 29.73], [-7.05, 6.37, 29.75], [2.16, 7.19, 29.74], [-4.75, 12.07, 29.75], [-3.59, 11.25, 27.74], [3.31, 6.38, 27.73], [-8.19, 7.18, 27.77], [-1.3, 2.32, 27.73], [-0.05, 1.44, 25.79], [-7.09, 6.41, 25.78], [2.21, 7.23, 25.76], [-4.74, 12.02, 25.73], [-1.3, 4.74, 35.73], [-3.6, 6.37, 35.73], [-1.3, 7.18, 35.73], [-3.6, 8.81, 35.73], [-2.45, 8.0, 33.73], [-0.14, 6.37, 33.73], [-4.75, 7.18, 33.73], [-2.45, 5.55, 33.73], [-1.3, 4.74, 31.74], [-3.6, 6.37, 31.74], [-1.3, 7.18, 31.74], [-3.6, 8.81, 31.74], [-2.43, 7.99, 29.74], [-0.15, 6.37, 29.74], [-4.74, 7.18, 29.75], [-2.44, 5.55, 29.73], [-1.29, 4.75, 27.68], [-3.6, 6.37, 27.72], [-1.28, 7.19, 27.72], [-3.59, 8.81, 27.81], [-2.51, 8.06, 25.79], [-0.07, 6.36, 25.75], [-4.76, 7.22, 25.8], [-2.44, 5.65, 25.68], [-5.9, 8.0, 35.73], [1.01, 3.11, 35.73], [-5.9, 10.44, 35.73], [1.01, 5.55, 35.73], [2.16, 4.74, 33.73], [-4.75, 9.62, 33.73], [-0.14, 3.92, 33.73], [-7.05, 8.81, 33.73], [-5.9, 8.0, 31.74], [1.01, 3.11, 31.74], [-5.9, 10.44, 31.74], [1.01, 5.55, 31.74], [2.16, 4.74, 29.75], [-4.75, 9.63, 29.75], [-0.15, 3.93, 29.73], [-7.05, 8.82, 29.75], [-5.91, 8.0, 27.75], [1.01, 3.12, 27.73], [-5.9, 10.45, 27.76], [1.01, 5.56, 27.77], [2.18, 4.76, 25.82], [-4.72, 9.61, 25.88], [-0.1, 3.89, 25.76], [-6.99, 8.85, 25.7]], "largest_force_eV_per_A": 0.065}, "notes_on_the_results": {"warnings": ["The joined cell has rearranged, moving an atom of Ag in AgI by 2.6 Å, and another search could end elsewhere.", "The crystals have begun to react or mix, and the values include that. These atoms have lost at least half of their shortest bonds to their own crystal, and are bonded to the other: 1 Ag of AgI (from I to Co) and 1 I of AgI (from Ag to Co).", "Alone, the slab of AgI has rearranged, moving an atom of Ag by 1.5 Å. Its bare levels are that slab's, and the work is measured against it."]}, "run_times": ["structure search with the learned potential PET-MAD and D3 (144 atoms): 331 s on 16 vCPUs (AMD EPYC).", "r²SCAN+rVV10 potentials and edges of a bulk crystal in our DFT code (2 atoms): 6 s on 16 vCPUs (AMD EPYC).", "HSE06 band edges of a bulk crystal in our DFT code (2 atoms): 8 s on 16 vCPUs (AMD EPYC).", "r²SCAN+rVV10 relaxation of a slab in our DFT code, 3 runs (48 to 144 atoms): 24 to 3,484 s each on 16 vCPUs (AMD EPYC).", "r²SCAN+rVV10 single point of a slab in our DFT code (144 atoms): 702 s on 60 vCPUs (Intel Xeon).", "r²SCAN+rVV10 single point of a slab in our DFT code, 2 runs (48 to 96 atoms): 71 to 357 s each on 16 vCPUs (AMD EPYC, Intel Xeon)."]}